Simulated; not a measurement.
{"series": "The cleavage of zinc-blende BP", "what_changes": "the plane", "about": "These values are gathered from the members' own records, and the series may have further members that aren't given here. A pair of members is compared in the methods that have both. The methods disagree on it if two put it in opposite orders, each by more than any stated margin, and it's otherwise too close to tell if one is within that margin. Signs are counted likewise. A percentage is null where the mean size is within the margin. Agreement between methods doesn't show that they're right.", "quantities": [{"quantity": "the lowest relaxed work of separation, in J/m²", "methods_and_checks": ["The work of separation is the energy to part the crystal at a cut, per unit area, and so is the sum of the two new faces' energies. The rigid one moves the two sides apart with no atom relaxed, and the traction is its slope with the opening. r²SCAN relaxed a member in VASP 6.6.1 (a patched build), and any other functional is a single point on its structures, strained to its own lattice but for HSE06 and r²SCAN+rVV10. On the cases calculated so far, the main method missed its check against published measurements, most of them taken from abstracts or at second hand: Griffith's toughness was off by 31% (0.18 MPa√m) at the median of 37 measured planes of brittle crystals, and too low in 25, and the order was right in 92% of the pairs whose measurements differ by over 30%. The plane of lowest toughness was one that is seen to cleave most readily in 36 of 47 crystals."], "members": [{"member": "(1 1 1)", "note": "HSE06 ended with another total moment than r²SCAN's, so its value may be another state's. The cut's two faces differ, and charge or a field can pass between them through so thin a slab. The work may then depend on its thickness. The rigid cut has no gap, as is usual for a polar cut, whose work may be much lower with a stepped cut in a larger cell than was searched.", "r2SCAN": 4.74, "PBEsol": 4.63, "r2SCAN+rVV10": 5.16, "HSE06": 5.07}, {"member": "(1 0 0)", "note": "The narrow slab relaxed without the dipole correction, though its faces' levels differ by 2.0 eV. With it its ions would move a little, and those levels with them. The cut's two faces differ, and charge or a field can pass between them through so thin a slab. The work may then depend on its thickness. The rigid cut has no gap, as is usual for a polar cut, whose work may be much lower with a stepped cut in a larger cell than was searched. The wider slab relaxed without the dipole correction, though its faces' levels differ by 1.6 eV. With it its ions would move a little, and those levels with them.", "r2SCAN": 4.84, "PBEsol": 4.74, "r2SCAN+rVV10": 5.27, "HSE06": 4.99}, {"member": "(1 1 0)", "r2SCAN": 4.16, "PBEsol": 4.41, "r2SCAN+rVV10": 4.59, "HSE06": 4.31}], "agreement": {"margin": 0.03, "all methods": {"on_each_member's_sign": {"agree": 3, "disagree": 0}, "on_each_pair's_order": {"agree": 2, "disagree": 1}}, "PBEsol against r2SCAN": {"on_each_member's_sign": {"agree": 3, "disagree": 0}, "on_each_pair's_order": {"agree": 3, "disagree": 0}, "mean_difference": 0.0133, "mean_absolute_difference_as_percent_of_the_mean_size": 3.3, "mean_absolute_difference_in_changes_between_members_as_percent_of_their_mean_size": 52.9}, "r2SCAN+rVV10 against r2SCAN": {"on_each_member's_sign": {"agree": 3, "disagree": 0}, "on_each_pair's_order": {"agree": 3, "disagree": 0}, "mean_difference": 0.427, "mean_absolute_difference_as_percent_of_the_mean_size": 9.3, "mean_absolute_difference_in_changes_between_members_as_percent_of_their_mean_size": 1.5}, "HSE06 against r2SCAN": {"on_each_member's_sign": {"agree": 3, "disagree": 0}, "on_each_pair's_order": {"agree": 2, "disagree": 1}, "mean_difference": 0.21, "mean_absolute_difference_as_percent_of_the_mean_size": 4.6, "mean_absolute_difference_in_changes_between_members_as_percent_of_their_mean_size": 26.5}}}, {"quantity": "the rigid work of separation, in J/m²", "methods_and_checks": ["The work of separation is the energy to part the crystal at a cut, per unit area, and so is the sum of the two new faces' energies. The rigid one moves the two sides apart with no atom relaxed, and the traction is its slope with the opening. r²SCAN relaxed a member in VASP 6.6.1 (a patched build), and any other functional is a single point on its structures, strained to its own lattice but for HSE06 and r²SCAN+rVV10. On the cases calculated so far, the main method missed its check against published measurements, most of them taken from abstracts or at second hand: Griffith's toughness was off by 31% (0.18 MPa√m) at the median of 37 measured planes of brittle crystals, and too low in 25, and the order was right in 92% of the pairs whose measurements differ by over 30%. The plane of lowest toughness was one that is seen to cleave most readily in 36 of 47 crystals."], "members": [{"member": "(1 1 1)", "note": "HSE06 ended with another total moment than r²SCAN's, so its value may be another state's. The cut's two faces differ, and charge or a field can pass between them through so thin a slab. The work may then depend on its thickness. The rigid cut has no gap, as is usual for a polar cut, whose work may be much lower with a stepped cut in a larger cell than was searched.", "r2SCAN": 5.68, "PBEsol": 5.84, "r2SCAN+rVV10": 6.09}, {"member": "(1 0 0)", "note": "The narrow slab relaxed without the dipole correction, though its faces' levels differ by 2.0 eV. With it its ions would move a little, and those levels with them. The cut's two faces differ, and charge or a field can pass between them through so thin a slab. The work may then depend on its thickness. The rigid cut has no gap, as is usual for a polar cut, whose work may be much lower with a stepped cut in a larger cell than was searched. The wider slab relaxed without the dipole correction, though its faces' levels differ by 1.6 eV. With it its ions would move a little, and those levels with them.", "r2SCAN": 7.8, "PBEsol": 8.01, "r2SCAN+rVV10": 8.2}, {"member": "(1 1 0)", "r2SCAN": 6.02, "PBEsol": 6.04, "r2SCAN+rVV10": 6.43}], "agreement": {"margin": 0.03, "all methods": {"on_each_member's_sign": {"agree": 3, "disagree": 0}, "on_each_pair's_order": {"agree": 3, "disagree": 0}}, "PBEsol against r2SCAN": {"on_each_member's_sign": {"agree": 3, "disagree": 0}, "on_each_pair's_order": {"agree": 3, "disagree": 0}, "mean_difference": 0.13, "mean_absolute_difference_as_percent_of_the_mean_size": 2.0, "mean_absolute_difference_in_changes_between_members_as_percent_of_their_mean_size": 9.0}, "r2SCAN+rVV10 against r2SCAN": {"on_each_member's_sign": {"agree": 3, "disagree": 0}, "on_each_pair's_order": {"agree": 3, "disagree": 0}, "mean_difference": 0.407, "mean_absolute_difference_as_percent_of_the_mean_size": 6.3, "mean_absolute_difference_in_changes_between_members_as_percent_of_their_mean_size": 0.5}}}, {"quantity": "the peak of the rigid traction, in GPa", "methods_and_checks": ["The work of separation is the energy to part the crystal at a cut, per unit area, and so is the sum of the two new faces' energies. The rigid one moves the two sides apart with no atom relaxed, and the traction is its slope with the opening. r²SCAN relaxed a member in VASP 6.6.1 (a patched build), and any other functional is a single point on its structures, strained to its own lattice but for HSE06 and r²SCAN+rVV10. On the cases calculated so far, the main method missed its check against published measurements, most of them taken from abstracts or at second hand: Griffith's toughness was off by 31% (0.18 MPa√m) at the median of 37 measured planes of brittle crystals, and too low in 25, and the order was right in 92% of the pairs whose measurements differ by over 30%. The plane of lowest toughness was one that is seen to cleave most readily in 36 of 47 crystals."], "members": [{"member": "(1 1 1)", "note": "HSE06 ended with another total moment than r²SCAN's, so its value may be another state's. The cut's two faces differ, and charge or a field can pass between them through so thin a slab. The work may then depend on its thickness. The rigid cut has no gap, as is usual for a polar cut, whose work may be much lower with a stepped cut in a larger cell than was searched.", "r2SCAN": 39.4, "PBEsol": 39.5, "r2SCAN+rVV10": 40.2}, {"member": "(1 0 0)", "note": "The narrow slab relaxed without the dipole correction, though its faces' levels differ by 2.0 eV. With it its ions would move a little, and those levels with them. The cut's two faces differ, and charge or a field can pass between them through so thin a slab. The work may then depend on its thickness. The rigid cut has no gap, as is usual for a polar cut, whose work may be much lower with a stepped cut in a larger cell than was searched. The wider slab relaxed without the dipole correction, though its faces' levels differ by 1.6 eV. With it its ions would move a little, and those levels with them.", "r2SCAN": 71.5, "PBEsol": 66.5, "r2SCAN+rVV10": 71.7}, {"member": "(1 1 0)", "r2SCAN": 45.7, "PBEsol": 45.7, "r2SCAN+rVV10": 46.4}], "agreement": {"margin": 0.3, "all methods": {"on_each_member's_sign": {"agree": 3, "disagree": 0}, "on_each_pair's_order": {"agree": 3, "disagree": 0}}, "PBEsol against r2SCAN": {"on_each_member's_sign": {"agree": 3, "disagree": 0}, "on_each_pair's_order": {"agree": 3, "disagree": 0}, "mean_difference": -1.63, "mean_absolute_difference_as_percent_of_the_mean_size": 3.3, "mean_absolute_difference_in_changes_between_members_as_percent_of_their_mean_size": 15.9}, "r2SCAN+rVV10 against r2SCAN": {"on_each_member's_sign": {"agree": 3, "disagree": 0}, "on_each_pair's_order": {"agree": 3, "disagree": 0}, "mean_difference": 0.567, "mean_absolute_difference_as_percent_of_the_mean_size": 1.1, "mean_absolute_difference_in_changes_between_members_as_percent_of_their_mean_size": 1.9}}}, {"quantity": "Griffith's toughness at its least, in MPa√m", "methods_and_checks": ["The work of separation is the energy to part the crystal at a cut, per unit area, and so is the sum of the two new faces' energies. The rigid one moves the two sides apart with no atom relaxed, and the traction is its slope with the opening. r²SCAN relaxed a member in VASP 6.6.1 (a patched build), and any other functional is a single point on its structures, strained to its own lattice but for HSE06 and r²SCAN+rVV10. On the cases calculated so far, the main method missed its check against published measurements, most of them taken from abstracts or at second hand: Griffith's toughness was off by 31% (0.18 MPa√m) at the median of 37 measured planes of brittle crystals, and too low in 25, and the order was right in 92% of the pairs whose measurements differ by over 30%. The plane of lowest toughness was one that is seen to cleave most readily in 36 of 47 crystals."], "members": [{"member": "(1 1 1)", "note": "HSE06 ended with another total moment than r²SCAN's, so its value may be another state's. The cut's two faces differ, and charge or a field can pass between them through so thin a slab. The work may then depend on its thickness. The rigid cut has no gap, as is usual for a polar cut, whose work may be much lower with a stepped cut in a larger cell than was searched.", "r2SCAN": 1.38}, {"member": "(1 0 0)", "note": "The narrow slab relaxed without the dipole correction, though its faces' levels differ by 2.0 eV. With it its ions would move a little, and those levels with them. The cut's two faces differ, and charge or a field can pass between them through so thin a slab. The work may then depend on its thickness. The rigid cut has no gap, as is usual for a polar cut, whose work may be much lower with a stepped cut in a larger cell than was searched. The wider slab relaxed without the dipole correction, though its faces' levels differ by 1.6 eV. With it its ions would move a little, and those levels with them.", "r2SCAN": 1.36}, {"member": "(1 1 0)", "r2SCAN": 1.26}]}]}